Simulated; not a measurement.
{"series": "Thermal ALD from MoOCl4 and Si3H8", "what_changes": "the film or its face", "about": "These values are gathered from the members' own records, and the series may have further members that aren't given here. A pair of members is compared in the methods that have both. The methods disagree on it if two put it in opposite orders, each by more than any stated margin, and it's otherwise too close to tell if one is within that margin. Signs are counted likewise. A percentage is null where the mean size is within the margin. Agreement between methods doesn't show that they're right.", "quantities": [{"quantity": "the lowest temperature at which the film grows, limited or not, in K", "methods_and_checks": ["Our own mean-field simulations of thermal ALD on one face of the film, every 25 °C from 50 to 650 °C, with rate constants from plane-wave DFT: rev-vdW-DF2's structures and vibrations, and each functional's single points. Doses are 10 Pa of the precursor for 2 s and 100 Pa of each co-reactant for 10 s. optB88-vdW is close kin to rev-vdW-DF2, and RPBE has no dispersion, which can give a molecule a false barrier to landing. The model has only the film's own surface and buries free carbon only where a quantity says so, so it can miss the decomposition that ends a real window. It assumes that by-products never return, so that an uphill cycle can run, that a dose of Si or B limits itself, and that just one layer of a compound film can react in a cycle, and mixes freely. It also assumes that H and a co-reactant's own species don't crowd the precursor's, though in DFT's layers they do. Many windows rest on that, so a note gives rev-vdW-DF2's value with shared crowding where it differs. Each cycle has its own list of steps, whose choice can change a carbon-bearing precursor's growth hundreds of times, and decide whether there is any. A full layer can jam, since a step's products need their whole size in it, which can give a false lack of growth. Growth can be very sensitive to those sizes: making one residue 7% smaller cut one cycle's a hundredfold, and giving fragments that differ only in H their own sizes, in place of one, moved some onsets by over 200 K, in several functionals alike. Growth counts as the film's where it's near its composition, the precursor doesn't go on depositing with its residues, and no one foreign solid stays favoured, with over one atom a nm² of its foreign elements on the face, through all the doses (in unlimited growth, the precursor's) of the last cycle, or of most of the last ones where they swing. One usually is after some dose, so a real film may be impure. Growth doesn't count as self-limited where a longer dose of the precursor, or of a co-reactant with Al or Zn, was found to raise the deposit steeply, to several layers. All four functionals put every checked deposition from a halide, a carbonyl or RuO4 too far uphill, by about half of its enthalpy's mean size, so a lack of growth, or etching, may be false even where they agree. This model missed our pass mark against published processes (70% of each outcome right, and temperatures within 50 K, better than guessing their median and 75% in order). So did an earlier version, whose cases guided its changes. It ran at its own doses, on flat faces, and is fitted to no case, but wasn't built blind to any. Growth counted, self-limited or not, at any temperature that the paper tried, unless one foreign solid stayed favoured. The figures are rev-vdW-DF2's. Its new cases are too few for a pass. Of 6 processes that grew the metal, it grew it in 3, but all of those are just old cases with one more dose. In 6 that grew an oxide or a nitride, it grew no metal, but nothing else either. For 7 precursors, its temperatures of decomposition were a mean 219 K from the published ones (42% of the absolute temperature; +162 K with its sign), or 120 K (23%; +40 K) if their carbon can become graphite, against 85 K for guessing their median. Many of the published ones are only upper bounds, and one is disputed. On the old cases, which are no test of the changes, it grew the metal in 19 of the 24 that did (RPBE in 4, and rev-vdW-DF2 in 2 if every adsorbate crowds every other), and wrongly in 3 of the 11 that didn't. It was off by 78 K (16%; +58 K) in 18 lowest reported temperatures of growth, against 47 K for guessing, and by 267 K (50%; +255 K) in 8 of decomposition, or 126 K (24%; +37 K) with graphite, against 86 K. Temperatures outside 50 to 650 °C count as those ends, and without graphite 9 of the 15 precursors didn't decompose below 650 °C. Most of the processes that grew the metal burn the ligands of Ru, Rh or Ir, and none confirms the model's growth from a chloride, or of a silicide or an aluminide. The model also missed our pass mark on published processes for Co, Cu, Ni, Pt, W and four nitrides, with no silicide or aluminide among them. They were listed beforehand, but the model was then changed after runs on closely related cycles, and a few weren't calculated. In rev-vdW-DF2 it grew the metal in 13 of 15 that did (7 if every adsorbate crowds every other, and 4 in RPBE), though two of those were only a Cu precursor's own decomposition. The count stayed at 13 until more of nitrogen's steps were added, which made it 14, but that came after these results had been seen, so the gain is no test. It grew the metal in just 2 of 12 more that had been set aside as poorer tests. It grew a conducting nitride in 2 of 10 that did, and only from 450 °C. Of 28 that gave an oxide, another nitride or nothing, it wrongly grew the conductor in 11 (4 with that crowding), and nothing in 14. With O₂ or O₃ as the only co-reactant, all 12 processes of Co, Cu, Ni and W really gave oxides, but it gave the metal in 7. It was off by a mean 122 K (23% of the absolute temperature; +89 K with its sign) in 11 lowest reported temperatures of growth, most of all on the nitrides, against 79 K for guessing their median. In 11 temperatures of decomposition, many only bounds and none on Cu or Ni, it was off by 264 K (51%; +264 K), or 135 K (26%; +84 K) with graphite, against 66 K. Those figures count as 650 °C the 2 that didn't grow below that, and the 7 that didn't decompose (1 with graphite)."], "members": [{"member": "Mo₃Si(110)", "note": "None up to 923 K in rev-vdW-DF2, r²SCAN+rVV10, optB88-vdW and RPBE. MoCl4 or MoOCl3 or SiO leaves as fast as its vapour pressure in the model allows at 550 to 650 °C in rev-vdW-DF2; 50 and 550 to 650 °C in optB88-vdW; 425 to 500 °C in RPBE. That rate is an upper bound, and the pressure can be several powers of ten off, so any etching, onset or end of growth there is unsure. At 400 °C in optB88-vdW; 150 to 200 °C in RPBE the cycles don't settle, but swing, and their mean is given. Such swings need the model's uniform layer, and may not be real. Up to 400 °C the film is etched as MoOCl3 in only some functionals (125 to 400 °C in RPBE), so that may be their error. In rev-vdW-DF2 at 50 to 400 °C a dose converts or removes nearly all of the main solid in the one layer within reach, so with a deeper reach it might go on. Near or below the simulated amounts of O*, DFT's layers rebuild the face or react, so their saturation is unsure, and a real face may go on reacting."}, {"member": "Mo₅Si₃(110)", "note": "None up to 923 K in rev-vdW-DF2, r²SCAN+rVV10, optB88-vdW and RPBE. SiO leaves as fast as its vapour pressure in the model allows at 550 to 650 °C in rev-vdW-DF2; 550 to 650 °C in optB88-vdW; 425 to 475 °C in RPBE. That rate is an upper bound, and the pressure can be several powers of ten off, so any etching, onset or end of growth there is unsure. At 325 °C in RPBE the cycles don't settle, but swing, and their mean is given. Such swings need the model's uniform layer, and may not be real. Up to 400 °C the film is etched as MoOCl3 in only some functionals (225 to 400 °C in RPBE), so that may be their error. Near or below the simulated amounts of O*, DFT's layers rebuild the face or react, so their saturation is unsure, and a real face may go on reacting."}, {"member": "hexagonal MoSi₂(10-11)", "note": "None up to 923 K in rev-vdW-DF2 and RPBE. MoOCl3 or SiO leaves as fast as its vapour pressure in the model allows at 550 to 650 °C in rev-vdW-DF2; 50 and 550 to 650 °C in optB88-vdW. That rate is an upper bound, and the pressure can be several powers of ten off, so any etching, onset or end of growth there is unsure. In rev-vdW-DF2 at 75 to 400 °C a dose converts or removes nearly all of the main solid in the one layer within reach, so with a deeper reach it might go on. Near or below the simulated amounts of Cl* and O*, DFT's layers rebuild the face or react, so their saturation is unsure, and a real face may go on reacting.", "r²SCAN+rVV10": 823.0, "optB88-vdW": 648.0}, {"member": "tetragonal MoSi₂(110)", "note": "None up to 923 K in r²SCAN+rVV10 and RPBE. With shared crowding, 923 K. At 550 °C rev-vdW-DF2 favours solid MoO2 after MoOCl4, by 0.57 eV an atom; and SiO2 after Si3H8, by 1.32 eV an atom. The model keeps such atoms on top, for another dose to remove, so a real film may be less pure, or that solid. MoOCl3 or SiO leaves as fast as its vapour pressure in the model allows at 550 to 650 °C in rev-vdW-DF2; 50 and 550 to 650 °C in optB88-vdW; 425 to 525 °C in RPBE. That rate is an upper bound, and the pressure can be several powers of ten off, so any etching, onset or end of growth there is unsure. Up to 400 °C the film is etched as MoOCl3 in only some functionals (300 to 400 °C in RPBE), so that may be their error.", "rev-vdW-DF2": 823.0, "optB88-vdW": 723.0}, {"member": "tetragonal MoSi₂(112)", "note": "None up to 923 K in rev-vdW-DF2, r²SCAN+rVV10, optB88-vdW and RPBE. The cycles already deposit from 848 K in rev-vdW-DF2 (solid SiO2) and 873 K in optB88-vdW (solid SiO2), and only the favouring of that solid keeps this from counting. How much of it would form wasn't calculated. SiO leaves as fast as its vapour pressure in the model allows at 550 to 650 °C in rev-vdW-DF2; 550 to 650 °C in optB88-vdW. That rate is an upper bound, and the pressure can be several powers of ten off, so any etching, onset or end of growth there is unsure. Up to 400 °C the film is etched as MoOCl3 in only some functionals (175 to 400 °C in RPBE), so that may be their error. Near or below the simulated amounts of Cl* and O*, DFT's layers rebuild the face or react, so their saturation is unsure, and a real face may go on reacting."}]}, {"quantity": "the width of the film's window of self-limited growth up to 400 °C, in K (25 for each temperature in it)", "methods_and_checks": ["Our own mean-field simulations of thermal ALD on one face of the film, every 25 °C from 50 to 650 °C, with rate constants from plane-wave DFT: rev-vdW-DF2's structures and vibrations, and each functional's single points. Doses are 10 Pa of the precursor for 2 s and 100 Pa of each co-reactant for 10 s. optB88-vdW is close kin to rev-vdW-DF2, and RPBE has no dispersion, which can give a molecule a false barrier to landing. The model has only the film's own surface and buries free carbon only where a quantity says so, so it can miss the decomposition that ends a real window. It assumes that by-products never return, so that an uphill cycle can run, that a dose of Si or B limits itself, and that just one layer of a compound film can react in a cycle, and mixes freely. It also assumes that H and a co-reactant's own species don't crowd the precursor's, though in DFT's layers they do. Many windows rest on that, so a note gives rev-vdW-DF2's value with shared crowding where it differs. Each cycle has its own list of steps, whose choice can change a carbon-bearing precursor's growth hundreds of times, and decide whether there is any. A full layer can jam, since a step's products need their whole size in it, which can give a false lack of growth. Growth can be very sensitive to those sizes: making one residue 7% smaller cut one cycle's a hundredfold, and giving fragments that differ only in H their own sizes, in place of one, moved some onsets by over 200 K, in several functionals alike. Growth counts as the film's where it's near its composition, the precursor doesn't go on depositing with its residues, and no one foreign solid stays favoured, with over one atom a nm² of its foreign elements on the face, through all the doses (in unlimited growth, the precursor's) of the last cycle, or of most of the last ones where they swing. One usually is after some dose, so a real film may be impure. Growth doesn't count as self-limited where a longer dose of the precursor, or of a co-reactant with Al or Zn, was found to raise the deposit steeply, to several layers. All four functionals put every checked deposition from a halide, a carbonyl or RuO4 too far uphill, by about half of its enthalpy's mean size, so a lack of growth, or etching, may be false even where they agree. This model missed our pass mark against published processes (70% of each outcome right, and temperatures within 50 K, better than guessing their median and 75% in order). So did an earlier version, whose cases guided its changes. It ran at its own doses, on flat faces, and is fitted to no case, but wasn't built blind to any. Growth counted, self-limited or not, at any temperature that the paper tried, unless one foreign solid stayed favoured. The figures are rev-vdW-DF2's. Its new cases are too few for a pass. Of 6 processes that grew the metal, it grew it in 3, but all of those are just old cases with one more dose. In 6 that grew an oxide or a nitride, it grew no metal, but nothing else either. For 7 precursors, its temperatures of decomposition were a mean 219 K from the published ones (42% of the absolute temperature; +162 K with its sign), or 120 K (23%; +40 K) if their carbon can become graphite, against 85 K for guessing their median. Many of the published ones are only upper bounds, and one is disputed. On the old cases, which are no test of the changes, it grew the metal in 19 of the 24 that did (RPBE in 4, and rev-vdW-DF2 in 2 if every adsorbate crowds every other), and wrongly in 3 of the 11 that didn't. It was off by 78 K (16%; +58 K) in 18 lowest reported temperatures of growth, against 47 K for guessing, and by 267 K (50%; +255 K) in 8 of decomposition, or 126 K (24%; +37 K) with graphite, against 86 K. Temperatures outside 50 to 650 °C count as those ends, and without graphite 9 of the 15 precursors didn't decompose below 650 °C. Most of the processes that grew the metal burn the ligands of Ru, Rh or Ir, and none confirms the model's growth from a chloride, or of a silicide or an aluminide. The model also missed our pass mark on published processes for Co, Cu, Ni, Pt, W and four nitrides, with no silicide or aluminide among them. They were listed beforehand, but the model was then changed after runs on closely related cycles, and a few weren't calculated. In rev-vdW-DF2 it grew the metal in 13 of 15 that did (7 if every adsorbate crowds every other, and 4 in RPBE), though two of those were only a Cu precursor's own decomposition. The count stayed at 13 until more of nitrogen's steps were added, which made it 14, but that came after these results had been seen, so the gain is no test. It grew the metal in just 2 of 12 more that had been set aside as poorer tests. It grew a conducting nitride in 2 of 10 that did, and only from 450 °C. Of 28 that gave an oxide, another nitride or nothing, it wrongly grew the conductor in 11 (4 with that crowding), and nothing in 14. With O₂ or O₃ as the only co-reactant, all 12 processes of Co, Cu, Ni and W really gave oxides, but it gave the metal in 7. It was off by a mean 122 K (23% of the absolute temperature; +89 K with its sign) in 11 lowest reported temperatures of growth, most of all on the nitrides, against 79 K for guessing their median. In 11 temperatures of decomposition, many only bounds and none on Cu or Ni, it was off by 264 K (51%; +264 K), or 135 K (26%; +84 K) with graphite, against 66 K. Those figures count as 650 °C the 2 that didn't grow below that, and the 7 that didn't decompose (1 with graphite)."], "members": [{"member": "Mo₃Si(110)", "note": "MoCl4 or MoOCl3 or SiO leaves as fast as its vapour pressure in the model allows at 550 to 650 °C in rev-vdW-DF2; 50 and 550 to 650 °C in optB88-vdW; 425 to 500 °C in RPBE. That rate is an upper bound, and the pressure can be several powers of ten off, so any etching, onset or end of growth there is unsure. At 400 °C in optB88-vdW; 150 to 200 °C in RPBE the cycles don't settle, but swing, and their mean is given. Such swings need the model's uniform layer, and may not be real. Up to 400 °C the film is etched as MoOCl3 in only some functionals (125 to 400 °C in RPBE), so that may be their error. In rev-vdW-DF2 at 50 to 400 °C a dose converts or removes nearly all of the main solid in the one layer within reach, so with a deeper reach it might go on. Near or below the simulated amounts of O*, DFT's layers rebuild the face or react, so their saturation is unsure, and a real face may go on reacting.", "rev-vdW-DF2": 0.0, "r²SCAN+rVV10": 0.0, "optB88-vdW": 0.0, "RPBE": 0.0}, {"member": "Mo₅Si₃(110)", "note": "SiO leaves as fast as its vapour pressure in the model allows at 550 to 650 °C in rev-vdW-DF2; 550 to 650 °C in optB88-vdW; 425 to 475 °C in RPBE. That rate is an upper bound, and the pressure can be several powers of ten off, so any etching, onset or end of growth there is unsure. At 325 °C in RPBE the cycles don't settle, but swing, and their mean is given. Such swings need the model's uniform layer, and may not be real. Up to 400 °C the film is etched as MoOCl3 in only some functionals (225 to 400 °C in RPBE), so that may be their error. Near or below the simulated amounts of O*, DFT's layers rebuild the face or react, so their saturation is unsure, and a real face may go on reacting.", "rev-vdW-DF2": 0.0, "r²SCAN+rVV10": 0.0, "optB88-vdW": 0.0, "RPBE": 0.0}, {"member": "hexagonal MoSi₂(10-11)", "note": "MoOCl3 or SiO leaves as fast as its vapour pressure in the model allows at 550 to 650 °C in rev-vdW-DF2; 50 and 550 to 650 °C in optB88-vdW. That rate is an upper bound, and the pressure can be several powers of ten off, so any etching, onset or end of growth there is unsure. In rev-vdW-DF2 at 75 to 400 °C a dose converts or removes nearly all of the main solid in the one layer within reach, so with a deeper reach it might go on. Near or below the simulated amounts of Cl* and O*, DFT's layers rebuild the face or react, so their saturation is unsure, and a real face may go on reacting.", "rev-vdW-DF2": 0.0, "r²SCAN+rVV10": 0.0, "optB88-vdW": 50.0, "RPBE": 0.0}, {"member": "tetragonal MoSi₂(110)", "note": "MoOCl3 or SiO leaves as fast as its vapour pressure in the model allows at 550 to 650 °C in rev-vdW-DF2; 50 and 550 to 650 °C in optB88-vdW; 425 to 525 °C in RPBE. That rate is an upper bound, and the pressure can be several powers of ten off, so any etching, onset or end of growth there is unsure. Up to 400 °C the film is etched as MoOCl3 in only some functionals (300 to 400 °C in RPBE), so that may be their error.", "rev-vdW-DF2": 0.0, "r²SCAN+rVV10": 0.0, "optB88-vdW": 0.0, "RPBE": 0.0}, {"member": "tetragonal MoSi₂(112)", "note": "SiO leaves as fast as its vapour pressure in the model allows at 550 to 650 °C in rev-vdW-DF2; 550 to 650 °C in optB88-vdW. That rate is an upper bound, and the pressure can be several powers of ten off, so any etching, onset or end of growth there is unsure. Up to 400 °C the film is etched as MoOCl3 in only some functionals (175 to 400 °C in RPBE), so that may be their error. Near or below the simulated amounts of Cl* and O*, DFT's layers rebuild the face or react, so their saturation is unsure, and a real face may go on reacting.", "rev-vdW-DF2": 0.0, "r²SCAN+rVV10": 0.0, "optB88-vdW": 0.0, "RPBE": 0.0}], "agreement": {"margin": 25.0, "all methods but RPBE": {"on_each_member's_sign": {"agree": 0, "disagree": 0, "too_close_to_tell": 5}, "on_each_pair's_order": {"agree": 0, "disagree": 0, "too_close_to_tell": 10}}, "all methods": {"on_each_member's_sign": {"agree": 0, "disagree": 0, "too_close_to_tell": 5}, "on_each_pair's_order": {"agree": 0, "disagree": 0, "too_close_to_tell": 10}}, "r²SCAN+rVV10 against rev-vdW-DF2": {"on_each_member's_sign": {"agree": 0, "disagree": 0, "too_close_to_tell": 5}, "on_each_pair's_order": {"agree": 0, "disagree": 0, "too_close_to_tell": 10}, "mean_difference": 0.0, "mean_absolute_difference_as_percent_of_the_mean_size": null, "mean_absolute_difference_in_changes_between_members_as_percent_of_their_mean_size": null}, "optB88-vdW against rev-vdW-DF2": {"on_each_member's_sign": {"agree": 0, "disagree": 0, "too_close_to_tell": 5}, "on_each_pair's_order": {"agree": 0, "disagree": 0, "too_close_to_tell": 10}, "mean_difference": 10.0, "mean_absolute_difference_as_percent_of_the_mean_size": null, "mean_absolute_difference_in_changes_between_members_as_percent_of_their_mean_size": null}, "RPBE against rev-vdW-DF2": {"on_each_member's_sign": {"agree": 0, "disagree": 0, "too_close_to_tell": 5}, "on_each_pair's_order": {"agree": 0, "disagree": 0, "too_close_to_tell": 10}, "mean_difference": 0.0, "mean_absolute_difference_as_percent_of_the_mean_size": null, "mean_absolute_difference_in_changes_between_members_as_percent_of_their_mean_size": null}}}]}